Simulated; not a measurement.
{"material": "P6₃mc CuI(10-10) on P-4m2 InGaSb₂(100) [zincblende (110)]", "family": "junctions of semiconductors and insulators", "design": {"substrate": "InGaSb2", "film": "CuI P6_3mc", "fit": 1}, "method": "One abrupt interface between two stoichiometric slabs in vacuum, at 0 K, with the film strained to the substrate. Indices are on the axes of each space group's standard setting. Each crystal was relaxed beforehand in r²SCAN+rVV10 in VASP. The learned potential PET-MAD ranked its faces and endings, and with D3 chose the arrangement, and but for magnetic metals and some other magnets set the film's thinning and inner displacements and each slab's far face, which DFT holds as they are. r²SCAN+rVV10 in our DFT code (PAW, 480 eV, dipole correction) relaxed up to 6 Å on each side of the interface, and the same atoms of each slab alone, for up to three pairs of endings. The values are those of the pair with the highest work of separation less the cost of its two cuts, which is the potential's less what the bare slabs gain in DFT. Band edges are those of the unstrained bulk crystals in HSE06, plus any spin–orbit shift from r²SCAN in VASP, lined up by the atoms' potentials in each slab's middle, and followed to the interface along any field there.", "check_against_measurements": {"summary": "The valence offsets were compared with published measurements on 103 pairs, whatever face was measured, and the conduction offsets on 40, many of them derived from measured gaps. They were 0.91 and 0.93 eV off (root mean square). Half of the valence offsets were within 0.38 eV, but 19 missed by over 1 eV, and the worst by 3.9 eV. Sorted afterwards, those with a face that is said to be made neutral by a partly filled plane, or with a warning of a field, did no better than predicting no change, and those with a gap of over 6 eV were about 1.2 eV off. The work and the dipole are unchecked. About a fifth of the library was added after this comparison: most of its magnets, ordered alloys and semimetals, every crystal of over 24 atoms, and those with Pr, Nd or a noble gas.", "properties": {"valence offset": {"bar": "missed, with a mean error in a change of 0.92 eV, against a bar of 0.35 and 1.76 for predicting no change", "least_change_taken_as_resolved": "0.95 eV"}, "conduction offset": {"bar": "missed, with a mean error in a change of 0.70 eV, against a bar of 0.35 and 1.42 for predicting no change", "least_change_taken_as_resolved": "0.95 eV"}}}, "warnings": ["Under this face, InGaSb₂'s ordered cell has planes with unlike shares of In and Ga, where a random alloy's are alike. So its bare levels and the values belong to this ordering and ending, and needn't be the alloy's.", "InGaSb₂ is a small ordered cell, which stands for a crystal whose mixed atoms are usually disordered. Its gap and band edges may differ from a random one's by a few tenths of an eV.", "Nothing tests how far the two crystals would react in time, or whether this interface could be grown. Other faces, endings or oxygen contents can give very different values."], "caution": "Some of these results are doubtful; see the notes after them.", "substrate": {"formula": "InGaSb2", "space_group": "P-4m2", "lattice_lengths_A": [4.445, 4.445, 6.388], "face": "(100)", "cells_in_the_ending": 1, "outer_planes_before_relaxing": "InSb, GaSb at 2.2 Å", "on_the_relaxed_bare_face": "each element's outermost atom lies at a depth of 0.0 Å for Sb, 0.7 Å for In and 2.4 Å for Ga", "hse06_gap_eV": 0.11, "r2scan_rvv10_gap_without_spin_orbit_coupling_eV": 0.06, "spin_orbit_coupling_included": true, "bare_ionisation_energy_eV": 4.44, "bare_electron_affinity_eV": 4.33}, "film": {"formula": "CuI", "space_group": "P6_3mc", "lattice_lengths_A": [4.216, 4.216, 6.964], "face": "(10-10)", "cells_in_the_ending": 1, "outer_planes_before_relaxing": "CuI, CuI at 1.2 Å", "on_the_relaxed_bare_face": "each element's outermost atom lies at a depth of 0.0 Å for I and 0.8 Å for Cu", "note": "The lattice lengths are the unstrained crystal's, and the bare levels the strained film's.", "hse06_gap_eV": 2.59, "r2scan_rvv10_gap_without_spin_orbit_coupling_eV": 1.72, "spin_orbit_coupling_included": true, "bare_ionisation_energy_eV": 5.58, "bare_electron_affinity_eV": 2.98}, "fit": "5 cells of CuI(10-10) on 5 of InGaSb₂(100), with [1-21-3] along [011], in 142.0 Å² and 200 atoms; the film is strained by +1.2% and −4.5% in the plane and +1.7% along its normal", "values": {"valence_offset_eV": -0.47, "conduction_offset_eV": 2.02, "work_of_separation_J_per_m2": 0.25, "shortest_distance_across_A": 2.52, "interface_dipole_eV": 0.67, "alignment": "straddling (type I), with the lower conduction edge in InGaSb₂ and the higher valence edge in InGaSb₂"}, "standard_errors": {"work_of_separation_J_per_m2": 0.01, "valence_offset_eV": 0.21, "conduction_offset_eV": 0.21, "interface_dipole_eV": 0.2}, "definitions": {"valence_offset_eV": "The film's valence edge less the substrate's.", "conduction_offset_eV": "The film's conduction edge less the substrate's.", "work_of_separation_J_per_m2": "The energy to part the interface into two relaxed slabs, with the film still strained.", "shortest_distance_across_A": "The shortest distance between an atom of the substrate and one of the film.", "interface_dipole_eV": "How far joining raises the film's levels against the substrate's, from where a common vacuum level puts them.", "standard_errors": "Rough allowances for tied endings, a field in a slab, charge in r²SCAN's bands or a semimetal's gap on the k-mesh. They aren't statistical, and leave out the method's own error."}, "search": ["the learned potential PET-MAD, with D3's dispersion, relaxed 32 placings of 2 pairs of endings, and has a work of separation of 0.18 J/m² for this one", "InGaSb₂ ends, before relaxing and in one cell of its face, in InSb, GaSb at 2.2 Å", "CuI ends, before relaxing and in one cell of its face, in CuI, CuI at 1.2 Å", "InGaSb₂'s indices are on its ordered cell's axes, and its (100) is the (110) face of its parent zincblende"], "other_endings": ["in the same DFT with InGaSb₂ ending in GaSb, InSb at 2.2 Å, which ranks 0.02 J/m² behind: valence offset −0.36 eV, conduction offset +2.12 eV, dipole +0.63 eV and work of separation 0.23 J/m², with a bare ionisation energy of 4.58 eV for InGaSb₂ and Cu–Sb nearest across (its joined cell's furthest atom, of Cu, moved 2.59 Å; less sure, for charge in r²SCAN's own bands, a rearranged joined cell and a rearranged bare slab)", "another pair of endings ties with the first, in this ranking or in the potential's alone, so its values could have come first"], "bonding": "shortest distance across 2.52 Å (Cu–Sb, the film's atom first); contacts within 1.17 times their covalent radii and 0.7 Å of both atoms' shortest: Cu–Sb 2.8 per nm² at 2.52–2.66 Å, Cu–In 0.7 per nm² at 2.82 Å", "structure": {"cell_A": [[4.445, 6.388, 0.0], [-13.334, 12.776, 0.0], [0.0, 0.0, 53.76]], "symbols": "Ga Sb In Sb Ga Sb In Sb Ga Sb In Sb Ga Sb In Sb Ga Sb In Sb Ga Sb In Sb Ga Sb In Sb Ga Sb In Sb Ga Sb In Sb Ga Sb In Sb Ga Sb In Sb Ga Sb In Sb Ga Sb In Sb Ga Sb In Sb Ga Sb In Sb Ga Sb In Sb Ga Sb In Sb Ga Sb In Sb Ga Sb In Sb Ga Sb In Sb Ga Sb In Sb Ga Sb In Sb Ga Sb In Sb Ga Sb In Sb Ga Sb In Sb Cu I Cu I Cu I Cu I Cu I Cu I Cu I Cu I Cu I Cu I Cu I Cu I Cu I Cu I Cu I Cu I Cu I Cu I Cu I Cu I Cu I Cu I Cu I Cu I Cu I Cu I Cu I Cu I Cu I Cu I Cu I Cu I Cu I Cu I Cu I Cu I Cu I Cu I Cu I Cu I Cu I Cu I Cu I Cu I Cu I Cu I Cu I Cu I Cu I Cu I", "substrate_atoms": 100, "positions_from_the_learned_potential_A": [[-6.67, 15.53, 8.12], [-8.89, 14.34, 7.25], [-8.89, 12.86, 9.69], [-11.11, 11.12, 9.85], [-6.67, 15.97, 12.02], [-8.89, 14.48, 12.02], [-8.89, 12.78, 14.24], [-11.11, 11.07, 14.24], [-6.67, 15.97, 16.46], [-8.89, 14.48, 16.46], [-8.89, 12.78, 18.68], [-11.11, 11.07, 18.68], [-6.67, 15.97, 20.9], [-8.89, 14.48, 20.9], [-8.91, 12.75, 23.12], [-11.14, 11.06, 23.09], [-6.68, 15.84, 25.22], [-8.94, 14.47, 25.37], [-8.96, 12.32, 27.16], [-11.35, 10.95, 27.34], [-2.23, 9.15, 8.12], [-4.45, 7.95, 7.25], [-4.44, 6.47, 9.69], [-2.22, 11.12, 9.85], [-2.22, 9.58, 12.02], [-4.44, 8.1, 12.02], [-4.44, 6.39, 14.24], [-2.22, 11.07, 14.24], [-2.22, 9.58, 16.46], [-4.44, 8.1, 16.46], [-4.44, 6.39, 18.68], [-2.22, 11.07, 18.68], [-2.22, 9.58, 20.9], [-4.44, 8.1, 20.9], [-4.48, 6.45, 23.18], [-2.22, 11.08, 23.06], [-2.18, 9.67, 25.29], [-4.38, 8.11, 25.45], [-4.55, 6.39, 27.7], [-2.17, 10.88, 27.59], [-6.67, 9.15, 8.12], [-4.45, 14.34, 7.25], [-4.44, 12.86, 9.69], [-6.67, 11.12, 9.85], [-6.67, 9.58, 12.02], [-4.44, 14.48, 12.02], [-4.44, 12.78, 14.24], [-6.67, 11.07, 14.24], [-6.67, 9.58, 16.46], [-4.44, 14.48, 16.46], [-4.44, 12.78, 18.68], [-6.67, 11.07, 18.68], [-6.67, 9.58, 20.9], [-4.44, 14.48, 20.9], [-4.45, 12.77, 23.12], [-6.68, 11.04, 23.16], [-6.61, 9.57, 25.43], [-4.41, 14.49, 25.35], [-4.46, 12.31, 27.08], [-6.71, 10.86, 27.8], [-11.11, 15.53, 8.12], [-0.0, 1.56, 7.25], [0.0, 0.08, 9.69], [2.22, 4.74, 9.85], [2.22, 3.19, 12.02], [0.0, 1.71, 12.02], [0.0, 0.0, 14.24], [2.22, 4.68, 14.24], [2.22, 3.19, 16.46], [0.0, 1.71, 16.46], [0.0, 0.0, 18.68], [2.22, 4.68, 18.68], [2.22, 3.19, 20.9], [0.0, 1.71, 20.9], [0.03, 0.09, 23.18], [2.26, 4.74, 23.12], [2.34, 3.4, 25.44], [0.03, 2.0, 25.31], [4.28, 6.26, 27.01], [2.2, 4.64, 27.88], [-2.23, 2.76, 8.12], [-0.0, 7.95, 7.25], [0.0, 6.47, 9.69], [-2.22, 4.74, 9.85], [-2.22, 3.19, 12.02], [0.0, 8.1, 12.02], [0.0, 6.39, 14.24], [-2.22, 4.68, 14.24], [-2.22, 3.19, 16.46], [0.0, 8.1, 16.46], [0.0, 6.39, 18.68], [-2.22, 4.68, 18.68], [-2.22, 3.19, 20.9], [0.0, 8.1, 20.9], [-0.01, 6.37, 23.13], [-2.28, 4.71, 23.1], [-2.32, 3.28, 25.35], [-0.03, 8.08, 25.35], [-0.18, 6.04, 27.28], [-2.45, 4.49, 27.68], [1.74, 3.35, 45.12], [2.07, 7.35, 46.51], [3.31, 5.58, 45.1], [-12.04, 13.48, 45.07], [-10.84, 13.29, 42.82], [3.08, 5.37, 42.56], [2.98, 7.65, 41.36], [0.91, 2.2, 41.35], [-9.92, 11.49, 38.89], [-9.31, 16.26, 38.9], [3.86, 5.74, 37.65], [-11.53, 13.06, 37.64], [-10.81, 13.4, 35.18], [3.14, 5.4, 35.19], [2.88, 7.61, 33.78], [0.86, 2.16, 34.05], [-9.99, 11.37, 31.25], [-9.26, 16.3, 31.52], [3.85, 5.56, 29.73], [-11.59, 13.2, 30.21], [-9.82, 12.29, 45.12], [-9.49, 16.29, 46.51], [-8.25, 14.52, 45.1], [-5.82, 16.04, 45.07], [-9.07, 9.46, 42.82], [-8.48, 14.32, 42.56], [-8.58, 16.6, 41.36], [-10.64, 11.15, 41.35], [-3.69, 14.04, 38.89], [-7.53, 12.43, 38.9], [-7.69, 14.68, 37.65], [-5.31, 15.62, 37.64], [-9.03, 9.57, 35.18], [-8.42, 14.34, 35.19], [-8.53, 16.62, 33.98], [-10.6, 11.17, 33.88], [-3.73, 14.06, 31.72], [-7.67, 12.52, 31.41], [-7.41, 16.76, 29.76], [-5.19, 15.44, 30.16], [-8.04, 8.46, 45.12], [-7.71, 12.46, 46.51], [-6.47, 10.69, 45.1], [-4.04, 12.21, 45.07], [-2.84, 12.02, 42.82], [-6.7, 10.48, 42.56], [-6.8, 12.76, 41.36], [-4.42, 13.7, 41.35], [-1.92, 10.21, 38.89], [-5.75, 8.59, 38.9], [-5.91, 10.85, 37.65], [-3.53, 11.79, 37.64], [-2.8, 12.12, 35.18], [-6.64, 10.51, 35.19], [-6.91, 12.71, 33.83], [-4.51, 13.68, 34.09], [-1.94, 10.09, 31.45], [-5.77, 8.52, 31.47], [-6.09, 10.84, 30.31], [-3.69, 11.77, 30.63], [-1.82, 11.01, 45.12], [-5.93, 8.62, 46.51], [-4.69, 6.86, 45.1], [-2.26, 8.37, 45.07], [-1.07, 8.18, 42.82], [-4.92, 6.65, 42.56], [-5.02, 8.93, 41.36], [-2.64, 9.87, 41.35], [-0.14, 6.37, 38.89], [-3.98, 4.76, 38.9], [-4.14, 7.01, 37.65], [-1.75, 7.95, 37.64], [-1.03, 8.29, 35.18], [-4.87, 6.68, 35.19], [-5.05, 8.92, 33.91], [-2.64, 9.85, 33.96], [-0.14, 6.5, 31.54], [-4.01, 4.7, 31.46], [-4.04, 7.01, 30.28], [-1.67, 7.92, 30.07], [-0.04, 7.18, 45.12], [-4.16, 4.79, 46.51], [-2.92, 3.02, 45.1], [-0.48, 4.54, 45.07], [0.71, 4.35, 42.82], [1.3, 9.21, 42.56], [-3.25, 5.1, 41.36], [-0.86, 6.04, 41.35], [1.64, 2.54, 38.89], [2.25, 7.31, 38.9], [-2.36, 3.18, 37.65], [0.02, 4.12, 37.64], [0.75, 4.46, 35.18], [1.36, 9.23, 35.19], [-3.27, 5.08, 33.9], [-0.88, 6.05, 33.98], [1.71, 2.52, 31.68], [2.28, 7.36, 31.26], [-2.3, 3.3, 29.95], [0.03, 4.1, 30.66]], "relaxed_positions_A": [[-6.67, 15.53, 8.12], [-8.89, 14.34, 7.25], [-8.89, 12.86, 9.69], [-11.11, 11.12, 9.85], [-6.67, 15.97, 12.02], [-8.89, 14.48, 12.02], [-8.89, 12.78, 14.24], [-11.11, 11.07, 14.24], [-6.67, 15.97, 16.46], [-8.89, 14.48, 16.46], [-8.89, 12.78, 18.68], [-11.11, 11.07, 18.68], [-6.67, 15.97, 20.9], [-8.89, 14.48, 20.9], [-8.92, 12.76, 23.13], [-11.14, 11.06, 23.09], [-6.68, 15.87, 25.21], [-8.92, 14.46, 25.39], [-8.97, 12.37, 27.25], [-11.34, 10.92, 27.37], [-2.23, 9.15, 8.12], [-4.45, 7.95, 7.25], [-4.44, 6.47, 9.69], [-2.22, 11.12, 9.85], [-2.22, 9.58, 12.02], [-4.44, 8.1, 12.02], [-4.44, 6.39, 14.24], [-2.22, 11.07, 14.24], [-2.22, 9.58, 16.46], [-4.44, 8.1, 16.46], [-4.44, 6.39, 18.68], [-2.22, 11.07, 18.68], [-2.22, 9.58, 20.9], [-4.44, 8.1, 20.9], [-4.46, 6.44, 23.15], [-2.22, 11.09, 23.06], [-2.12, 9.67, 25.28], [-4.39, 8.2, 25.36], [-4.52, 6.07, 27.12], [-2.22, 10.82, 27.63], [-6.67, 9.15, 8.12], [-4.45, 14.34, 7.25], [-4.44, 12.86, 9.69], [-6.67, 11.12, 9.85], [-6.67, 9.58, 12.02], [-4.44, 14.48, 12.02], [-4.44, 12.78, 14.24], [-6.67, 11.07, 14.24], [-6.67, 9.58, 16.46], [-4.44, 14.48, 16.46], [-4.44, 12.78, 18.68], [-6.67, 11.07, 18.68], [-6.67, 9.58, 20.9], [-4.44, 14.48, 20.9], [-4.45, 12.78, 23.14], [-6.68, 11.07, 23.15], [-6.65, 9.65, 25.42], [-4.41, 14.51, 25.35], [-4.44, 12.41, 27.16], [-6.68, 10.89, 27.8], [-11.11, 15.53, 8.12], [-0.0, 1.56, 7.25], [0.0, 0.08, 9.69], [2.22, 4.74, 9.85], [2.22, 3.19, 12.02], [0.0, 1.71, 12.02], [0.0, 0.0, 14.24], [2.22, 4.68, 14.24], [2.22, 3.19, 16.46], [0.0, 1.71, 16.46], [0.0, 0.0, 18.68], [2.22, 4.68, 18.68], [2.22, 3.19, 20.9], [0.0, 1.71, 20.9], [0.03, 0.08, 23.19], [2.27, 4.72, 23.13], [2.36, 3.4, 25.45], [0.05, 1.96, 25.33], [4.31, 6.28, 27.11], [2.24, 4.57, 27.92], [-2.23, 2.76, 8.12], [-0.0, 7.95, 7.25], [0.0, 6.47, 9.69], [-2.22, 4.74, 9.85], [-2.22, 3.19, 12.02], [0.0, 8.1, 12.02], [0.0, 6.39, 14.24], [-2.22, 4.68, 14.24], [-2.22, 3.19, 16.46], [0.0, 8.1, 16.46], [0.0, 6.39, 18.68], [-2.22, 4.68, 18.68], [-2.22, 3.19, 20.9], [0.0, 8.1, 20.9], [-0.0, 6.37, 23.13], [-2.26, 4.69, 23.1], [-2.29, 3.24, 25.33], [-0.01, 8.05, 25.38], [-0.09, 6.06, 27.38], [-2.35, 4.42, 27.7], [1.72, 3.34, 45.14], [2.04, 7.34, 46.52], [3.28, 5.57, 45.12], [-12.06, 13.47, 45.09], [-10.87, 13.28, 42.84], [3.06, 5.36, 42.57], [2.95, 7.64, 41.38], [0.89, 2.19, 41.37], [-9.94, 11.47, 38.91], [-9.33, 16.25, 38.92], [3.84, 5.73, 37.67], [-11.55, 13.05, 37.66], [-10.83, 13.39, 35.2], [3.11, 5.39, 35.21], [2.87, 7.6, 33.8], [0.84, 2.15, 34.06], [-10.02, 11.35, 31.26], [-9.26, 16.27, 31.53], [3.85, 5.55, 29.8], [-11.6, 13.21, 30.21], [-9.84, 12.28, 45.14], [-9.51, 16.28, 46.52], [-8.27, 14.51, 45.12], [-5.84, 16.03, 45.09], [-9.09, 9.45, 42.84], [-8.5, 14.31, 42.57], [-8.6, 16.59, 41.38], [-10.66, 11.14, 41.37], [-3.72, 14.03, 38.91], [-7.55, 12.41, 38.92], [-7.71, 14.67, 37.67], [-5.33, 15.61, 37.66], [-9.05, 9.56, 35.2], [-8.44, 14.33, 35.21], [-8.54, 16.61, 34.01], [-10.62, 11.15, 33.88], [-3.77, 14.05, 31.78], [-7.68, 12.5, 31.41], [-7.41, 16.69, 29.76], [-5.17, 15.42, 30.16], [-8.06, 8.45, 45.14], [-7.73, 12.45, 46.52], [-6.49, 10.68, 45.12], [-4.06, 12.2, 45.09], [-2.87, 12.0, 42.84], [-6.72, 10.47, 42.57], [-6.82, 12.75, 41.38], [-4.44, 13.69, 41.37], [-1.94, 10.2, 38.91], [-5.78, 8.58, 38.92], [-5.94, 10.84, 37.67], [-3.55, 11.77, 37.66], [-2.83, 12.11, 35.2], [-6.67, 10.5, 35.21], [-6.95, 12.69, 33.84], [-4.55, 13.66, 34.13], [-2.0, 10.06, 31.48], [-5.82, 8.55, 31.52], [-6.09, 10.83, 30.28], [-3.71, 11.77, 30.64], [-1.84, 11.0, 45.14], [-5.96, 8.61, 46.52], [-4.72, 6.85, 45.12], [-2.28, 8.36, 45.09], [-1.09, 8.17, 42.84], [-4.95, 6.64, 42.57], [-5.05, 8.92, 41.38], [-2.66, 9.86, 41.37], [-0.16, 6.36, 38.91], [-4.0, 4.75, 38.92], [-4.16, 7.0, 37.67], [-1.78, 7.94, 37.66], [-1.05, 8.28, 35.2], [-4.89, 6.66, 35.21], [-5.06, 8.92, 33.96], [-2.66, 9.84, 33.98], [-0.13, 6.49, 31.56], [-4.03, 4.62, 31.49], [-3.91, 7.05, 30.9], [-1.71, 7.89, 30.08], [-0.06, 7.17, 45.14], [-4.18, 4.78, 46.52], [-2.94, 3.01, 45.12], [-0.5, 4.53, 45.09], [0.69, 4.34, 42.84], [1.28, 9.19, 42.57], [-3.27, 5.09, 41.38], [-0.89, 6.02, 41.37], [1.62, 2.53, 38.91], [2.22, 7.3, 38.92], [-2.38, 3.17, 37.67], [0.0, 4.11, 37.66], [0.73, 4.45, 35.2], [1.34, 9.22, 35.21], [-3.28, 5.08, 33.93], [-0.89, 6.05, 33.99], [1.71, 2.51, 31.7], [2.27, 7.33, 31.24], [-2.32, 3.26, 29.96], [0.0, 4.1, 30.69]], "largest_force_eV_per_A": 0.027}, "notes_on_the_results": {"warnings": ["r²SCAN inverts InGaSb₂'s bands, at least with spin–orbit coupling, so its shifts are those of its p and s levels at Γ, which were told apart once beforehand. Its edges are less sure for that.", "In r²SCAN's narrower gaps the two crystals' bands overlap, so charge that passes between them may make the offsets too small.", "The joined cell has rearranged, moving an atom of Cu in CuI by 2.1 Å, and another search could end elsewhere.", "Alone, the slab of CuI has rearranged, moving an atom of Cu by 2.2 Å. Its bare levels are that slab's, and the work is measured against it."]}, "run_times": ["structure search with the learned potential PET-MAD and D3 (200 atoms): 275 s on 16 vCPUs (AMD EPYC).", "r²SCAN+rVV10 potentials and edges of a bulk crystal in our DFT code, 2 runs (4 atoms): 4 to 6 s each on 16 vCPUs (AMD EPYC).", "HSE06 band edges of a bulk crystal in our DFT code, 2 runs (4 atoms): 6 to 8 s each on 16 vCPUs (AMD EPYC).", "r²SCAN+rVV10 relaxation of a slab in our DFT code, 5 runs (100 to 200 atoms): 101 to 1,025 s each on 16 vCPUs (AMD EPYC, Intel Xeon).", "r²SCAN+rVV10 single point of a slab in our DFT code, 2 runs (200 atoms): 468 to 753 s each on 60 vCPUs (AMD EPYC, Intel Xeon).", "r²SCAN+rVV10 single point of a slab in our DFT code, 3 runs (100 atoms): 93 to 233 s each on 16 vCPUs (AMD EPYC)."]}